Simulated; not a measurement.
{"formula": "Sr2Al2GeO7", "space_group": "P2_1", "property": "effective masses", "method": {"name": "r²SCAN without spin–orbit coupling or phonons, as the bare bands' conductivity masses, averaged over each edge's carriers at 300 K", "program": "The DFT code and BoltzTraP2 26.3.1", "known_error": "We have no test on bands as narrow as its holes', whose masses depend strongly on the functional, and whose real carriers often hop as small polarons, while in our tests the electrons' masses of 12 semiconductors were 8% off HSE06's."}, "notes": ["A carrier's mass is the harmonic mean over directions.", "The distance to the next band is the least at one k-point, among the states within 0.1 eV of the edge.", "Coordinates of k are in the reciprocal axes of the conventional cell.", "The remaining notes are on the crystal's structure and ground state.", "The gap in r²SCAN is typically 20 to 30% too narrow, by our tests."], "structure": {"cell": {"a": 5.337, "b": 7.921, "c": 7.93, "beta": 90.72}, "sites": [["Sr", "2a", 0.0058, 0, 0.3988], ["Sr", "2a", 0.0176, 0.3219, 0.0749], ["Al", "2a", 0.4681, 0.5225, 0.8949], ["Al", "2a", 0.4991, 0.6673, 0.25], ["Ge", "2a", 0.4644, 0.8097, 0.6082], ["O", "2a", 0.2101, 0.0236, 0.111], ["O", "2a", 0.2135, 0.3069, 0.3924], ["O", "2a", 0.3114, 0.7452, 0.4184], ["O", "2a", 0.3182, 0.335, 0.8236], ["O", "2a", 0.3187, 0.0051, 0.6519], ["O", "2a", 0.3237, 0.5744, 0.0874], ["O", "2a", 0.3295, 0.6747, 0.7572]], "relaxed_in": "r²SCAN", "starting_structure": "a guess, made by putting other elements into another crystal's structure, and relaxing or resizing it with learned potentials"}, "values": {"electron_mass_mₑ": 0.46, "electron_masses_by_direction_mₑ": {"along b": 0.44, "at 10° from c": 0.45, "at 10° from the normal to the bc plane": 0.47}, "electron_density_of_states_mass_mₑ": 0.45, "effective_density_of_conduction_states_at_300_K_per_cm3": 7.5e+18, "conduction_bottom_at": "Γ", "distance_to_the_next_conduction_band_eV": 1.97, "hole_mass_mₑ": 7.1, "hole_masses_by_direction_mₑ": {"at 7° from a": 4.2, "along b": 6.5, "at 7° from the normal to the ab plane": 37}, "hole_density_of_states_mass_mₑ": 7.6, "effective_density_of_valence_states_at_300_K_per_cm3": 5.3e+20, "valence_top_at": "zone-boundary point k = (0.5, 0, 0)", "distance_to_the_next_valence_band_eV": 0.0}, "ground_state": {"method": "r²SCAN", "program": "dft", "energy_above_hull_meV_per_atom": 0, "magnetic_order": "none"}, "run_times": {"this_property": ["r²SCAN single point with band energies, 6 runs (24 atoms, 24 k-points): from 10 s (bands at 35 k-points) to 50 s (bands at 320 k-points) on 16 vCPUs (AMD EPYC), summing to 3.0 min.", "r²SCAN single point with band energies (24 atoms, 24 k-points, bands at 1 k-point): 17 s on 4 vCPUs (AMD EPYC).", "BoltzTraP2, band interpolation and Boltzmann transport (24 atoms, 5 bands, 542 irreducible k-points): 19 s on 4 vCPUs (AMD EPYC).", "Together these used 50 vCPU-minutes."]}}